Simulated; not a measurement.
{"formula": "Ba3Sr2Ti5O15", "space_group": "C2/m", "property": "relaxed structure and ground state", "method": {"name": "PBE", "program": "dft", "in_general": "The crystal is relaxed with density functional theory in a plane-wave PAW code, using PBE, a GGA functional, with spin. DFT starts from a learned potential's guess (PET-MAD or PET-OMat) where that lies near the starting structure, and from the starting structure too where the guess goes far. A few collinear magnetic orders are tried wherever a moment survives, and the relaxation keeps the starting symmetry unless such an order lowers it. All this is at 0 K, for perfectly ordered crystals, without zero-point energy, spin–orbit coupling, a Hubbard U or long-range dispersion forces.", "caveats": ["The real crystal has Ba and Sr at random. This is an ordered model of it, in a supercell of five formula units, which isn't cubic."]}, "structure": {"cell": {"a": 16.904, "b": 5.64, "c": 6.907, "beta": 105.79}, "sites": [["Ba", "2a", 0, 0, 0], ["Ba", "4i", 0.4002, 0, 0.6014], ["Sr", "4i", 0.1997, 0, 0.8008], ["Ti", "2c", 0, 0, 0.5], ["Ti", "4i", 0.2011, 0, 0.3], ["Ti", "4i", 0.3979, 0, 0.0994], ["O", "2b", 0, 0.5, 0], ["O", "4f", 0.25, 0.25, 0.5], ["O", "4i", 0.1005, 0, 0.3992], ["O", "4i", 0.2994, 0, 0.1992], ["O", "8j", 0.0522, 0.2476, 0.7001], ["O", "8j", 0.1531, 0.2504, 0.0972]], "relaxed_in": "PBE", "starting_structure": "a guess, made by putting Sr on some of the Ba sites of a supercell of BaTiO3", "before_relaxation": {"space_group": "C2/m", "cell": {"a": 16.793, "b": 5.598, "c": 6.856, "beta": 105.79}, "sites": [["Ba", "2a", 0, 0, 0], ["Ba", "4i", 0.4, 0, 0.6], ["Sr", "4i", 0.2, 0, 0.8], ["Ti", "2c", 0, 0, 0.5], ["Ti", "4i", 0.2, 0, 0.3], ["Ti", "4i", 0.4, 0, 0.1], ["O", "2b", 0, 0.5, 0], ["O", "4f", 0.25, 0.25, 0.5], ["O", "4i", 0.1, 0, 0.4], ["O", "4i", 0.3, 0, 0.2], ["O", "8j", 0.05, 0.25, 0.7], ["O", "8j", 0.15, 0.25, 0.1]]}}, "values": {"volume_Å3_per_atom": 12.67, "density_g_per_cm3": 5.59, "formation_energy_eV_per_atom": -3.106, "band_gap_eV": 1.8, "least_direct_gap_eV": 1.91, "magnetic_order": "none"}, "notes_on_the_results": {"notes": ["Relaxed Ba₃Sr₂Ti₅O₁₅: space group C2/m, 25 atoms in the primitive cell, 12.67 Å³ per atom, 5.59 g/cm³", "Neighbours: Ba1 and Ba2 have 12 O at 2.81 to 2.86 Å [BaO₁₂ cuboctahedron]. Sr has 12 O at 2.77 to 2.83 Å [SrO₁₂ cuboctahedron]. Ti1, Ti2 and Ti3 have 6 O at 1.97 to 2.02 Å [TiO₆ octahedron]. O1 has 2 Ti at 2.02 Å (180° apart) and 4 Ba (2 at 2.81 and 2 at 2.82 Å). O2 and O6 have 2 Ti at 1.98 to 2.00 Å (178 to 180° apart), 2 Ba at 2.82 to 2.86 Å and 2 Sr at 2.77 to 2.83 Å. O3 and O5 have 2 Ti at 1.99 to 2.00 Å (179 to 180° apart), 3 Ba at 2.82 to 2.85 Å and 1 Sr at 2.78 to 2.82 Å. O4 has 2 Ti at 1.97 Å (180° apart), 3 Sr (1 at 2.81 and 2 at 2.82 Å) and 1 Ba at 2.84 Å. The shortest Sr–Ti distance is 3.42 Å, Ba–Ti 3.44 Å, Ti–Ti 3.94 Å, Ba–Sr 3.98 Å, Ba–Ba 3.98 Å and Sr–Sr 3.98 Å.", "Formation energy: −3.106 eV per atom, from bcc Ba (space group Im-3m), fcc Sr (space group Fm-3m), hcp Ti (space group P6_3/mmc) and O₂ molecules.", "Magnetism: no moments survive from a start with parallel spins.", "Band gap (PBE): 1.80 eV, indirect, from the zone-boundary point k = (1, 0, −0.5) to Γ. The least direct gap is 1.91 eV, at a point near k = (0.1, 0.06, 0.11). Here k is in the reciprocal axes of the conventional cell."]}, "run_times": {"this_calculation": ["The learned potential PET-MAD, first guess at the structure, which DFT may not use (25 atoms): 16 s on 4 vCPUs (AMD EPYC).", "PBE single point (25 atoms, 36 k-points, spin-polarised): 26 s on 4 vCPUs (Intel Xeon).", "PBE single point (25 atoms, 144 k-points): 8 s on 16 vCPUs (AMD EPYC).", "PBE relaxation (25 atoms, 36 k-points, 6 steps): 6 s on 16 vCPUs (AMD EPYC).", "PBE single point with band energies, 2 runs (25 atoms, 36 k-points): 8 s (bands at 72 k-points) and 9 s (bands at 86 k-points) on 16 vCPUs (AMD EPYC).", "PBE single point with band energies, 2 runs (25 atoms, 36 k-points): 15 s (bands at 10 k-points) and 25 s (bands at 35 k-points) on 4 vCPUs (Intel Xeon).", "Together these used 14 vCPU-minutes."]}}